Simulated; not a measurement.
{"material": "P4/mmm TiAlN₂(001) [rock salt (100)] on Pmn2₁ Ag₃AsS₄(010)", "family": "metals on semiconductors and insulators", "design": {"substrate": "Ag3AsS4", "film": "TiAlN2", "fit": 1}, "method": "One abrupt interface between two stoichiometric slabs in vacuum, at 0 K, with the film strained to the substrate. Indices are on the axes of each space group's standard setting. Each crystal was relaxed beforehand in r²SCAN+rVV10 in VASP. The learned potential PET-MAD ranked its faces and endings, and with D3 chose the arrangement, and but for magnetic metals and some other magnets set the film's thinning and inner displacements and each slab's far face, which DFT holds as they are. r²SCAN+rVV10 in our DFT code (PAW, 480 eV, dipole correction) relaxed up to 6 Å on each side of the interface, and the same atoms of each slab alone, for up to three pairs of endings. The values are those of the pair with the highest work of separation less the cost of its two cuts, which is the potential's less what the bare slabs gain in DFT. Band edges are those of the unstrained bulk crystals in HSE06, plus any spin–orbit shift from r²SCAN in VASP, lined up by the atoms' potentials in each slab's middle, and followed to the interface along any field there.", "check_against_measurements": {"summary": "The barriers were compared with published measurements on 249 pairs, whatever face was measured and with a pair's two barriers related by its measured gap, and were 0.45 eV off for electrons and 0.53 for holes (root mean square), with the largest misses on wide gaps. Their differences between two substrates under one metal beat predicting none, though for electrons only narrowly without the gaps of over 5 eV, but those between two metals on one substrate didn't: they were 0.44 eV off against 0.38, though 70% of those measured at 0.2 eV or more had the right sign. The works were compared with those of 62 pairs, mostly from liquid drops on ceramics or glass and then raised by 28% (the median by which the solid metals' calculated surface energies exceed their liquids' measured surface tensions), and were 0.76 J/m² too high on average, most of all on nitrides, SiC and diamond, and their differences were worse than predicting none (1.04 against 0.54 J/m²). The dipole is unchecked. Where two metals' barriers were calculated to differ by 0.65 eV or more, the measured difference was typically a third of that, so a ranking of metals is the calculation's, and may not hold in real contacts. The 25 electron barriers that were calculated at 0.6 eV or less, with 1.5 eV or more for holes, were 0.5 eV too low on average. About a fifth of the library was added after this comparison: most of its magnets, ordered alloys and semimetals, every crystal of over 24 atoms, and those with Pr, Nd or a noble gas. Eleven electron barriers with those metals, seven of them Cr's, were then 0.77 eV off, or 0.43 without Cr on BN, which was 2.2 eV too low. Three more were stopped unfinished.", "properties": {"electron barrier": {"bar": "missed, with an error in a change of substrate of 0.63 eV, against a bar of 0.40 and 1.31 for predicting no change", "least_change_taken_as_resolved": "0.65 eV"}, "hole barrier": {"bar": "missed, with an error in a change of substrate of 0.80 eV, against a bar of 0.40 and 1.71 for predicting no change", "least_change_taken_as_resolved": "0.8 eV"}}, "failed": {"a barrier's change between two metals on one substrate": "an error of 0.44 eV, against a bar of 0.40 and 0.38 for predicting no change", "work of separation": "an error in a change of 1.04 J/m², against a bar of 0.45 and 0.54 for predicting no change"}}, "known_limit": "Against measurements of liquid metals on crystals with a gap, this method's works of separation did worse than predicting no change. They are those of ideal, clean faces, and can be many times the measured ones, above all on diamond, SiC and nitrides.", "warnings": ["Under this face, TiAlN₂'s ordered cell has planes with unlike shares of Al and Ti, where a random alloy's are alike. So its bare levels and the values belong to this ordering and ending, and needn't be the alloy's.", "TiAlN₂ is a small ordered cell, which stands for a crystal whose mixed atoms are usually disordered.", "Nothing tests how far the two crystals would react in time, or whether this interface could be grown. Other faces, endings or oxygen contents can give very different values."], "caution": "Some of these results are doubtful; see the notes after them.", "substrate": {"formula": "Ag3AsS4", "space_group": "Pmn2_1", "lattice_lengths_A": [7.725, 6.966, 6.558], "face": "(010)", "cells_in_the_ending": 1, "outer_planes_before_relaxing": "S₂, Ag₂ at 0.3 Å, AgAsS at 1.2 Å, S at 1.7 Å", "on_the_relaxed_bare_face": "each element's outermost atom lies at a depth of 0.0 Å for S, 1.0 Å for Ag and 1.1 Å for As", "hse06_gap_eV": 1.59, "r2scan_rvv10_gap_without_spin_orbit_coupling_eV": 0.87, "spin_orbit_coupling_included": true, "bare_ionisation_energy_eV": 6.25, "bare_electron_affinity_eV": 4.66}, "film": {"formula": "TiAlN2", "space_group": "P4/mmm", "lattice_lengths_A": [2.923, 2.923, 4.207], "face": "(001)", "cells_in_the_ending": 1, "outer_planes_before_relaxing": "TiN, AlN at 2.1 Å", "on_the_relaxed_bare_face": "each element's outermost atom lies at a depth of 0.0 Å for N, 0.0 Å for Ti and 2.1 Å for Al", "note": "The lattice lengths are the unstrained crystal's, and the bare levels the strained film's.", "bare_work_function_eV": 1.69}, "fit": "12 cells of TiAlN₂(001) on 2 of Ag₃AsS₄(010), with [120] along [001], in 101.3 Å² and 272 atoms; the film is strained by +3.8% and −4.8% in the plane and +0.6% along its normal", "values": {"electron_barrier_eV": 0.05, "hole_barrier_eV": 1.54, "work_of_separation_J_per_m2": 1.72, "shortest_distance_across_A": 2.3, "interface_dipole_eV": -3.02}, "standard_errors": {"electron_barrier_eV": 0.2, "hole_barrier_eV": 0.2, "interface_dipole_eV": 0.2}, "definitions": {"electron_barrier_eV": "The substrate's conduction edge less the Fermi level.", "hole_barrier_eV": "The Fermi level less the substrate's valence edge.", "work_of_separation_J_per_m2": "The energy to part the interface into two relaxed slabs, with the film still strained.", "shortest_distance_across_A": "The shortest distance between an atom of the substrate and one of the film.", "interface_dipole_eV": "How far joining raises the film's levels against the substrate's, from where a common vacuum level puts them.", "standard_errors": "Rough allowances for tied endings, a field in a slab, charge in r²SCAN's bands or a semimetal's gap on the k-mesh. They aren't statistical, and leave out the method's own error."}, "search": ["the learned potential PET-MAD, with D3's dispersion, relaxed 32 placings of 2 pairs of endings, and has a work of separation of 1.75 J/m² for this one", "Ag₃AsS₄ ends, before relaxing and in one cell of its face, in S₂, Ag₂ at 0.3 Å, AgAsS at 1.2 Å, S at 1.7 Å", "TiAlN₂ ends, before relaxing and in one cell of its face, in TiN, AlN at 2.1 Å", "TiAlN₂'s indices are on its ordered cell's axes, and its (001) is the (100) face of its parent rock salt"], "other_endings": ["in the same DFT with TiAlN₂ ending in AlN, TiN at 2.1 Å, which ranks 0.27 J/m² behind: electron barrier 0.03 eV, hole barrier 1.56 eV, dipole −2.14 eV and work of separation 1.46 J/m², with a bare work function of 2.55 eV for TiAlN₂ and Al–S nearest across (its joined cell's furthest atom, of S, moved 1.74 Å; less sure, for charge in r²SCAN's own bands, a rearranged joined cell and the start of a reaction or of mixing)"], "bonding": "shortest distance across 2.30 Å (Ti–S, the film's atom first); contacts within 1.17 times their covalent radii and 0.7 Å of both atoms' shortest: Ti–S 5.9 per nm² at 2.30–2.58 Å, Ti–Ag 3.0 per nm² at 3.30–3.54 Å", "structure": {"cell_A": [[6.558, 0.0, 0.0], [0.0, 15.449, 0.0], [0.0, 0.0, 51.84]], "symbols": "S S Ag Ag As S Ag S S Ag S As Ag Ag S S S S Ag Ag As S Ag S S Ag S As Ag Ag S S S S Ag Ag As S Ag S S Ag S As Ag Ag S S S S Ag Ag As S Ag S S Ag S As Ag Ag S S S S Ag Ag As S Ag S S Ag S As Ag Ag S S S S Ag Ag As S Ag S S Ag S As Ag Ag S S S S Ag Ag As S Ag S S Ag S As Ag Ag S S S S Ag Ag As S Ag S S Ag S As Ag Ag S S Al N Ti N Al N Ti N Al N Ti N Al N Ti N Al N Ti N Al N Ti N Al N Ti N Al N Ti N Al N Ti N Al N Ti N Al N Ti N Al N Ti N Al N Ti N Al N Ti N Al N Ti N Al N Ti N Al N Ti N Al N Ti N Al N Ti N Al N Ti N Al N Ti N Al N Ti N Al N Ti N Al N Ti N Al N Ti N Al N Ti N Al N Ti N Al N Ti N Al N Ti N Al N Ti N Al N Ti N Al N Ti N Al N Ti N Al N Ti N Al N Ti N Al N Ti N", "substrate_atoms": 128, "positions_from_the_learned_potential_A": [[6.11, 2.11, 6.58], [6.11, 5.63, 6.59], [3.9, 1.76, 7.54], [3.9, 5.95, 7.55], [0.22, 3.87, 7.71], [2.41, 3.86, 7.65], [6.39, 0.01, 8.0], [2.48, 0.0, 8.52], [5.9, 3.86, 9.75], [3.29, 3.86, 10.06], [5.66, 15.45, 10.45], [3.47, 15.45, 10.48], [0.34, 2.12, 11.25], [0.34, 5.61, 11.25], [2.79, 1.78, 11.55], [2.79, 5.94, 11.55], [6.07, 2.08, 13.68], [6.07, 5.64, 13.68], [3.62, 1.75, 13.99], [3.62, 5.98, 13.99], [0.19, 3.86, 14.78], [2.37, 3.86, 14.79], [6.53, 0.0, 15.04], [2.55, 0.0, 15.42], [5.83, 3.86, 16.77], [3.25, 3.86, 17.16], [5.65, 0.0, 17.41], [3.47, 0.0, 17.42], [0.34, 2.12, 18.21], [0.34, 5.61, 18.21], [2.79, 1.78, 18.52], [2.79, 5.94, 18.52], [6.07, 2.08, 20.65], [6.07, 5.64, 20.65], [3.62, 1.75, 20.95], [3.62, 5.98, 20.95], [0.19, 3.86, 21.75], [2.37, 3.86, 21.75], [6.53, 0.0, 22.01], [2.55, 0.0, 22.39], [5.83, 3.86, 23.74], [3.25, 3.86, 24.12], [5.65, 0.0, 24.38], [3.47, 0.0, 24.38], [0.34, 2.12, 25.18], [0.34, 5.61, 25.18], [2.79, 1.78, 25.49], [2.79, 5.94, 25.49], [6.07, 2.08, 27.61], [6.07, 5.64, 27.61], [3.59, 1.57, 27.92], [3.58, 6.19, 27.9], [0.31, 3.86, 28.67], [2.52, 3.89, 28.66], [6.13, 15.44, 29.19], [2.2, 0.06, 29.4], [6.24, 3.84, 30.81], [3.52, 3.82, 31.03], [6.43, 15.19, 32.29], [3.91, 15.29, 30.83], [0.96, 1.83, 31.52], [1.28, 5.61, 31.55], [3.42, 1.54, 32.28], [3.7, 6.14, 32.32], [6.11, 9.84, 6.58], [6.11, 13.35, 6.59], [3.9, 9.49, 7.54], [3.9, 13.68, 7.55], [0.22, 11.59, 7.71], [2.41, 11.58, 7.65], [6.39, 7.73, 8.0], [2.48, 7.73, 8.52], [5.9, 11.59, 9.75], [3.29, 11.58, 10.06], [5.66, 7.72, 10.45], [3.47, 7.72, 10.48], [0.34, 9.84, 11.25], [0.34, 13.33, 11.25], [2.79, 9.51, 11.55], [2.79, 13.67, 11.55], [6.07, 9.81, 13.68], [6.07, 13.37, 13.68], [3.62, 9.47, 13.99], [3.62, 13.7, 13.99], [0.19, 11.59, 14.78], [2.37, 11.59, 14.79], [6.53, 7.72, 15.04], [2.55, 7.72, 15.42], [5.83, 11.59, 16.77], [3.25, 11.59, 17.16], [5.65, 7.72, 17.41], [3.47, 7.72, 17.42], [0.34, 9.84, 18.21], [0.34, 13.33, 18.21], [2.79, 9.51, 18.52], [2.79, 13.67, 18.52], [6.07, 9.81, 20.65], [6.07, 13.37, 20.65], [3.62, 9.47, 20.95], [3.62, 13.7, 20.95], [0.19, 11.59, 21.75], [2.37, 11.59, 21.75], [6.53, 7.72, 22.01], [2.55, 7.72, 22.39], [5.83, 11.59, 23.74], [3.25, 11.59, 24.12], [5.65, 7.72, 24.38], [3.47, 7.72, 24.38], [0.34, 9.84, 25.18], [0.34, 13.33, 25.18], [2.79, 9.51, 25.49], [2.79, 13.67, 25.49], [6.07, 9.81, 27.61], [6.07, 13.37, 27.61], [3.61, 9.26, 27.88], [3.59, 14.0, 27.9], [0.32, 11.59, 28.58], [2.49, 11.62, 28.29], [6.41, 7.72, 29.06], [2.43, 7.78, 29.49], [6.15, 11.4, 30.65], [3.48, 11.55, 30.52], [0.22, 7.75, 32.34], [4.25, 7.8, 30.85], [1.32, 9.88, 31.62], [0.96, 12.94, 31.92], [3.77, 9.61, 32.18], [3.36, 13.45, 32.2], [3.41, 11.61, 45.17], [5.32, 12.25, 45.26], [5.32, 12.25, 43.1], [3.41, 11.61, 43.09], [3.41, 11.61, 41.01], [5.32, 12.25, 41.01], [5.33, 12.25, 38.91], [3.41, 11.61, 38.93], [3.41, 11.61, 36.79], [5.33, 12.24, 36.82], [5.31, 12.27, 34.77], [3.41, 11.6, 34.8], [4.51, 14.18, 45.17], [6.41, 14.83, 45.26], [6.42, 14.82, 43.1], [4.5, 14.18, 43.09], [4.5, 14.18, 41.01], [6.42, 14.82, 41.01], [6.42, 14.82, 38.91], [4.5, 14.18, 38.93], [4.51, 14.2, 36.81], [6.43, 14.82, 36.87], [6.42, 14.85, 34.55], [4.52, 14.21, 34.89], [0.68, 12.89, 45.17], [2.59, 13.54, 45.26], [2.59, 13.54, 43.1], [0.68, 12.89, 43.09], [0.68, 12.89, 41.01], [2.59, 13.54, 41.01], [2.59, 13.53, 38.91], [0.68, 12.89, 38.93], [0.68, 12.92, 36.79], [2.6, 13.53, 36.83], [2.62, 13.55, 34.6], [0.69, 12.9, 34.8], [5.6, 1.31, 45.17], [0.95, 1.95, 45.26], [0.95, 1.95, 43.1], [5.6, 1.31, 43.09], [5.6, 1.31, 41.01], [0.95, 1.95, 41.01], [0.95, 1.95, 38.92], [5.6, 1.3, 38.94], [5.61, 1.27, 36.83], [0.95, 1.96, 36.85], [0.95, 1.95, 34.8], [5.6, 1.33, 34.88], [1.77, 0.02, 45.17], [3.68, 0.67, 45.26], [3.68, 0.66, 43.1], [1.77, 0.02, 43.09], [1.77, 0.02, 41.01], [3.68, 0.66, 41.01], [3.69, 0.66, 38.92], [1.78, 0.01, 38.94], [1.78, 15.44, 36.8], [3.68, 0.67, 36.86], [3.69, 0.69, 34.68], [1.79, 0.02, 34.85], [3.96, 5.17, 45.17], [5.87, 5.82, 45.26], [5.87, 5.81, 43.1], [3.96, 5.17, 43.09], [3.96, 5.17, 41.01], [5.87, 5.81, 41.01], [5.87, 5.81, 38.92], [3.95, 5.17, 38.94], [3.95, 5.2, 36.86], [5.87, 5.81, 36.85], [5.86, 5.83, 34.74], [3.96, 5.14, 34.92], [0.13, 3.88, 45.17], [2.04, 4.53, 45.26], [2.05, 4.52, 43.1], [0.13, 3.88, 43.09], [0.13, 3.88, 41.01], [2.04, 4.52, 41.01], [2.04, 4.53, 38.92], [0.13, 3.88, 38.94], [0.12, 3.89, 36.83], [2.03, 4.52, 36.87], [2.04, 4.52, 34.84], [0.13, 3.89, 34.79], [2.87, 2.59, 45.17], [4.77, 3.24, 45.26], [4.78, 3.24, 43.1], [2.86, 2.59, 43.09], [2.86, 2.59, 41.01], [4.78, 3.24, 41.01], [4.78, 3.24, 38.92], [2.87, 2.59, 38.94], [2.88, 2.57, 36.85], [4.79, 3.24, 36.86], [4.77, 3.24, 34.83], [2.85, 2.62, 34.89], [5.05, 7.74, 45.17], [0.4, 8.39, 45.26], [0.41, 8.39, 43.1], [5.05, 7.74, 43.09], [5.05, 7.74, 41.01], [0.41, 8.39, 41.01], [0.4, 8.4, 38.91], [5.04, 7.75, 38.94], [5.04, 7.77, 36.82], [0.39, 8.4, 36.87], [0.38, 8.37, 34.54], [5.02, 7.75, 34.89], [1.23, 6.46, 45.17], [3.13, 7.1, 45.26], [3.14, 7.1, 43.1], [1.22, 6.46, 43.09], [1.23, 6.46, 41.01], [3.14, 7.1, 41.01], [3.13, 7.11, 38.92], [1.22, 6.46, 38.94], [1.2, 6.5, 36.83], [3.13, 7.1, 36.86], [3.13, 7.08, 34.68], [1.23, 6.43, 34.9], [6.14, 10.32, 45.17], [1.49, 10.97, 45.26], [1.5, 10.96, 43.1], [6.14, 10.32, 43.09], [6.14, 10.32, 41.01], [1.5, 10.96, 41.01], [1.5, 10.96, 38.91], [6.14, 10.32, 38.93], [6.14, 10.29, 36.78], [1.48, 10.97, 36.82], [1.5, 10.95, 34.78], [6.13, 10.32, 34.77], [2.32, 9.03, 45.17], [4.23, 9.68, 45.26], [4.23, 9.67, 43.1], [2.32, 9.03, 43.09], [2.32, 9.03, 41.01], [4.23, 9.67, 41.01], [4.23, 9.68, 38.91], [2.32, 9.04, 38.94], [2.31, 9.01, 36.8], [4.22, 9.69, 36.84], [4.21, 9.66, 34.66], [2.29, 9.01, 34.87]], "relaxed_positions_A": [[6.11, 2.11, 6.58], [6.11, 5.63, 6.59], [3.9, 1.76, 7.54], [3.9, 5.95, 7.55], [0.22, 3.87, 7.71], [2.41, 3.86, 7.65], [6.39, 0.01, 8.0], [2.48, 0.0, 8.52], [5.9, 3.86, 9.75], [3.29, 3.86, 10.06], [5.66, 15.45, 10.45], [3.47, 15.45, 10.48], [0.34, 2.12, 11.25], [0.34, 5.61, 11.25], [2.79, 1.78, 11.55], [2.79, 5.94, 11.55], [6.07, 2.08, 13.68], [6.07, 5.64, 13.68], [3.62, 1.75, 13.99], [3.62, 5.98, 13.99], [0.19, 3.86, 14.78], [2.37, 3.86, 14.79], [6.53, 0.0, 15.04], [2.55, 0.0, 15.42], [5.83, 3.86, 16.77], [3.25, 3.86, 17.16], [5.65, 0.0, 17.41], [3.47, 0.0, 17.42], [0.34, 2.12, 18.21], [0.34, 5.61, 18.21], [2.79, 1.78, 18.52], [2.79, 5.94, 18.52], [6.07, 2.08, 20.65], [6.07, 5.64, 20.65], [3.62, 1.75, 20.95], [3.62, 5.98, 20.95], [0.19, 3.86, 21.75], [2.37, 3.86, 21.75], [6.53, 0.0, 22.01], [2.55, 0.0, 22.39], [5.83, 3.86, 23.74], [3.25, 3.86, 24.12], [5.65, 0.0, 24.38], [3.47, 0.0, 24.38], [0.34, 2.12, 25.18], [0.34, 5.61, 25.18], [2.79, 1.78, 25.49], [2.79, 5.94, 25.49], [6.07, 2.08, 27.61], [6.07, 5.64, 27.61], [3.61, 1.6, 27.94], [3.59, 6.17, 27.92], [0.31, 3.86, 28.68], [2.54, 3.89, 28.67], [6.2, 15.45, 29.14], [2.26, 0.06, 29.4], [6.22, 3.84, 30.83], [3.51, 3.82, 31.05], [6.47, 15.26, 32.29], [4.0, 15.29, 30.85], [1.05, 1.89, 31.52], [1.26, 5.6, 31.58], [3.48, 1.54, 32.3], [3.64, 6.15, 32.33], [6.11, 9.84, 6.58], [6.11, 13.35, 6.59], [3.9, 9.49, 7.54], [3.9, 13.68, 7.55], [0.22, 11.59, 7.71], [2.41, 11.58, 7.65], [6.39, 7.73, 8.0], [2.48, 7.73, 8.52], [5.9, 11.59, 9.75], [3.29, 11.58, 10.06], [5.66, 7.72, 10.45], [3.47, 7.72, 10.48], [0.34, 9.84, 11.25], [0.34, 13.33, 11.25], [2.79, 9.51, 11.55], [2.79, 13.67, 11.55], [6.07, 9.81, 13.68], [6.07, 13.37, 13.68], [3.62, 9.47, 13.99], [3.62, 13.7, 13.99], [0.19, 11.59, 14.78], [2.37, 11.59, 14.79], [6.53, 7.72, 15.04], [2.55, 7.72, 15.42], [5.83, 11.59, 16.77], [3.25, 11.59, 17.16], [5.65, 7.72, 17.41], [3.47, 7.72, 17.42], [0.34, 9.84, 18.21], [0.34, 13.33, 18.21], [2.79, 9.51, 18.52], [2.79, 13.67, 18.52], [6.07, 9.81, 20.65], [6.07, 13.37, 20.65], [3.62, 9.47, 20.95], [3.62, 13.7, 20.95], [0.19, 11.59, 21.75], [2.37, 11.59, 21.75], [6.53, 7.72, 22.01], [2.55, 7.72, 22.39], [5.83, 11.59, 23.74], [3.25, 11.59, 24.12], [5.65, 7.72, 24.38], [3.47, 7.72, 24.38], [0.34, 9.84, 25.18], [0.34, 13.33, 25.18], [2.79, 9.51, 25.49], [2.79, 13.67, 25.49], [6.07, 9.81, 27.61], [6.07, 13.37, 27.61], [3.63, 9.28, 27.9], [3.61, 13.98, 27.9], [0.32, 11.59, 28.59], [2.48, 11.62, 28.27], [6.39, 7.71, 29.08], [2.41, 7.78, 29.45], [6.18, 11.42, 30.66], [3.48, 11.56, 30.52], [0.15, 7.73, 32.32], [4.22, 7.8, 30.85], [1.3, 9.85, 31.64], [1.02, 13.06, 31.79], [3.74, 9.62, 32.17], [3.43, 13.47, 32.19], [3.41, 11.61, 45.23], [5.32, 12.25, 45.31], [5.32, 12.25, 43.15], [3.41, 11.61, 43.15], [3.41, 11.61, 41.06], [5.32, 12.25, 41.06], [5.33, 12.24, 38.94], [3.41, 11.61, 38.96], [3.41, 11.6, 36.82], [5.34, 12.24, 36.84], [5.31, 12.26, 34.8], [3.41, 11.6, 34.8], [4.51, 14.18, 45.23], [6.41, 14.83, 45.31], [6.42, 14.82, 43.15], [4.5, 14.18, 43.15], [4.5, 14.18, 41.06], [6.42, 14.82, 41.06], [6.43, 14.81, 38.96], [4.51, 14.18, 38.97], [4.51, 14.2, 36.83], [6.44, 14.81, 36.89], [6.42, 14.85, 34.55], [4.54, 14.2, 34.89], [0.68, 12.89, 45.23], [2.59, 13.54, 45.31], [2.59, 13.54, 43.15], [0.68, 12.89, 43.15], [0.68, 12.89, 41.06], [2.59, 13.54, 41.06], [2.59, 13.53, 38.95], [0.68, 12.89, 38.97], [0.68, 12.92, 36.8], [2.6, 13.52, 36.85], [2.64, 13.56, 34.62], [0.69, 12.9, 34.78], [5.6, 1.31, 45.23], [0.95, 1.95, 45.31], [0.95, 1.95, 43.15], [5.6, 1.31, 43.15], [5.6, 1.31, 41.06], [0.95, 1.95, 41.06], [0.95, 1.95, 38.95], [5.6, 1.3, 38.98], [5.61, 1.26, 36.86], [0.95, 1.97, 36.87], [0.95, 1.95, 34.81], [5.59, 1.32, 34.91], [1.77, 0.02, 45.23], [3.68, 0.67, 45.31], [3.69, 0.66, 43.15], [1.77, 0.02, 43.15], [1.77, 0.02, 41.06], [3.68, 0.66, 41.06], [3.69, 0.66, 38.96], [1.78, 0.01, 38.98], [1.79, 15.43, 36.83], [3.68, 0.66, 36.88], [3.68, 0.7, 34.69], [1.79, 0.02, 34.87], [3.96, 5.17, 45.23], [5.87, 5.82, 45.31], [5.87, 5.81, 43.15], [3.96, 5.17, 43.15], [3.96, 5.17, 41.06], [5.87, 5.81, 41.06], [5.87, 5.82, 38.96], [3.96, 5.17, 38.98], [3.95, 5.2, 36.89], [5.88, 5.8, 36.86], [5.86, 5.82, 34.75], [3.96, 5.14, 34.93], [0.13, 3.88, 45.23], [2.04, 4.53, 45.31], [2.05, 4.52, 43.15], [0.13, 3.88, 43.15], [0.13, 3.88, 41.06], [2.05, 4.52, 41.06], [2.04, 4.52, 38.96], [0.13, 3.88, 38.99], [0.12, 3.89, 36.87], [2.03, 4.52, 36.89], [2.04, 4.52, 34.86], [0.13, 3.88, 34.76], [2.87, 2.59, 45.23], [4.77, 3.24, 45.31], [4.78, 3.24, 43.15], [2.86, 2.59, 43.15], [2.87, 2.59, 41.06], [4.78, 3.24, 41.06], [4.78, 3.24, 38.96], [2.87, 2.59, 38.98], [2.88, 2.56, 36.88], [4.79, 3.24, 36.88], [4.78, 3.24, 34.84], [2.85, 2.62, 34.9], [5.05, 7.74, 45.23], [0.4, 8.39, 45.31], [0.41, 8.39, 43.15], [5.05, 7.74, 43.15], [5.05, 7.74, 41.06], [0.41, 8.39, 41.06], [0.4, 8.4, 38.96], [5.05, 7.75, 38.98], [5.04, 7.77, 36.83], [0.39, 8.4, 36.88], [0.4, 8.37, 34.53], [5.03, 7.74, 34.9], [1.23, 6.46, 45.23], [3.13, 7.1, 45.31], [3.14, 7.1, 43.15], [1.23, 6.46, 43.15], [1.23, 6.46, 41.06], [3.14, 7.1, 41.06], [3.13, 7.11, 38.96], [1.22, 6.46, 38.98], [1.2, 6.51, 36.85], [3.14, 7.1, 36.88], [3.15, 7.06, 34.69], [1.24, 6.44, 34.91], [6.15, 10.32, 45.23], [1.49, 10.97, 45.31], [1.5, 10.96, 43.15], [6.14, 10.32, 43.15], [6.14, 10.32, 41.06], [1.5, 10.96, 41.06], [1.49, 10.96, 38.94], [6.14, 10.32, 38.97], [6.14, 10.28, 36.8], [1.49, 10.97, 36.84], [1.5, 10.96, 34.78], [6.13, 10.32, 34.78], [2.32, 9.03, 45.23], [4.23, 9.68, 45.31], [4.23, 9.67, 43.15], [2.32, 9.03, 43.15], [2.32, 9.03, 41.06], [4.23, 9.67, 41.06], [4.23, 9.68, 38.95], [2.32, 9.03, 38.98], [2.31, 9.01, 36.82], [4.22, 9.69, 36.85], [4.21, 9.66, 34.64], [2.29, 9.01, 34.86]], "largest_force_eV_per_A": 0.042}, "notes_on_the_results": {"warnings": ["The Fermi level has reached r²SCAN's own conduction band, whose carriers hold it back, so the barriers are less sure. The edges are read just behind the relaxed atoms.", "The joined cell has rearranged, moving an atom of S in Ag₃AsS₄ by 1.4 Å, and another search could end elsewhere.", "The crystals have begun to react or mix, and the values include that. These atoms have lost at least half of their shortest bonds to their own crystal, and are bonded to the other: 2 S of Ag₃AsS₄ (from As to Ti)."]}, "run_times": ["structure search with the learned potential PET-MAD and D3 (272 atoms): 775 s on 16 vCPUs (AMD EPYC).", "r²SCAN+rVV10 potentials and edges of a bulk crystal in our DFT code (16 atoms): 13 s on 16 vCPUs (AMD EPYC).", "HSE06 band edges of a bulk crystal in our DFT code (16 atoms): 12 s on 16 vCPUs (Intel Xeon).", "r²SCAN+rVV10 relaxation of a slab in our DFT code, 5 runs (128 to 272 atoms): 131 to 2,595 s each on 16 vCPUs (AMD EPYC).", "r²SCAN+rVV10 single point of a slab in our DFT code, 2 runs (272 atoms): 473 to 1,247 s each on 60 vCPUs (AMD EPYC, Intel Xeon).", "r²SCAN+rVV10 single point of a slab in our DFT code, 3 runs (128 to 144 atoms): 80 to 126 s each on 16 vCPUs (AMD EPYC)."]}